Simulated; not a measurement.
{"material": "P6₃/mmc Cr₂AlC(0001) on F-43m GaSb(110)", "family": "metals on semiconductors and insulators", "design": {"substrate": "GaSb", "film": "Cr2AlC", "fit": 1}, "method": "One abrupt interface between two stoichiometric slabs in vacuum, at 0 K, with the film strained to the substrate. Indices are on the axes of each space group's standard setting. Each crystal was relaxed beforehand in r²SCAN+rVV10 in VASP. The learned potential PET-MAD ranked its faces and endings, and with D3 chose the arrangement, and but for magnetic metals and some other magnets set the film's thinning and inner displacements and each slab's far face, which DFT holds as they are. r²SCAN+rVV10 in our DFT code (PAW, 480 eV, dipole correction) relaxed up to 6 Å on each side of the interface, and the same atoms of each slab alone, for up to three pairs of endings. The values are those of the pair with the highest work of separation less the cost of its two cuts, which is the potential's less what the bare slabs gain in DFT. Band edges are those of the unstrained bulk crystals in HSE06, plus any spin–orbit shift from r²SCAN in VASP, lined up by the atoms' potentials in each slab's middle, and followed to the interface along any field there.", "check_against_measurements": {"summary": "The barriers were compared with published measurements on 249 pairs, whatever face was measured and with a pair's two barriers related by its measured gap, and were 0.45 eV off for electrons and 0.53 for holes (root mean square), with the largest misses on wide gaps. Their differences between two substrates under one metal beat predicting none, though for electrons only narrowly without the gaps of over 5 eV, but those between two metals on one substrate didn't: they were 0.44 eV off against 0.38, though 70% of those measured at 0.2 eV or more had the right sign. The works were compared with those of 62 pairs, mostly from liquid drops on ceramics or glass and then raised by 28% (the median by which the solid metals' calculated surface energies exceed their liquids' measured surface tensions), and were 0.76 J/m² too high on average, most of all on nitrides, SiC and diamond, and their differences were worse than predicting none (1.04 against 0.54 J/m²). The dipole is unchecked. Where two metals' barriers were calculated to differ by 0.65 eV or more, the measured difference was typically a third of that, so a ranking of metals is the calculation's, and may not hold in real contacts. The 25 electron barriers that were calculated at 0.6 eV or less, with 1.5 eV or more for holes, were 0.5 eV too low on average. About a fifth of the library was added after this comparison: most of its magnets, ordered alloys and semimetals, every crystal of over 24 atoms, and those with Pr, Nd or a noble gas. Eleven electron barriers with those metals, seven of them Cr's, were then 0.77 eV off, or 0.43 without Cr on BN, which was 2.2 eV too low. Three more were stopped unfinished.", "properties": {"electron barrier": {"bar": "missed, with an error in a change of substrate of 0.63 eV, against a bar of 0.40 and 1.31 for predicting no change", "least_change_taken_as_resolved": "0.65 eV"}, "hole barrier": {"bar": "missed, with an error in a change of substrate of 0.80 eV, against a bar of 0.40 and 1.71 for predicting no change", "least_change_taken_as_resolved": "0.8 eV"}}, "failed": {"a barrier's change between two metals on one substrate": "an error of 0.44 eV, against a bar of 0.40 and 0.38 for predicting no change", "work of separation": "an error in a change of 1.04 J/m², against a bar of 0.45 and 0.54 for predicting no change"}}, "known_limit": "Against measurements of liquid metals on crystals with a gap, this method's works of separation did worse than predicting no change. They are those of ideal, clean faces, and can be many times the measured ones, above all on diamond, SiC and nitrides. Our DFT code often warns that a k-mesh, which is shifted off Γ, lacks the crystal's symmetry. For 107 bulk crystals with that warning, the HSE06 gaps were within 0.1 eV of VASP's. Its effect on the slabs is untested.", "warnings": ["Cr₂AlC is taken to have no magnetic order, and so has no spin here, whether or not r²SCAN would give it a moment.", "Nothing tests how far the two crystals would react in time, or whether this interface could be grown. Other faces, endings or oxygen contents can give very different values."], "substrate": {"formula": "GaSb", "space_group": "F-43m", "lattice_lengths_A": [6.11, 6.11, 6.11], "face": "(110)", "cells_in_the_ending": 1, "outer_planes_before_relaxing": "GaSb, GaSb at 2.2 Å", "on_the_relaxed_bare_face": "each element's outermost atom lies at a depth of 0.0 Å for Sb and 0.8 Å for Ga", "hse06_gap_eV": 0.61, "r2scan_rvv10_gap_without_spin_orbit_coupling_eV": 0.49, "spin_orbit_coupling_included": true, "bare_ionisation_energy_eV": 4.56, "bare_electron_affinity_eV": 3.95}, "film": {"formula": "Cr2AlC", "space_group": "P6_3/mmc", "lattice_lengths_A": [2.824, 2.824, 12.603], "face": "(0001)", "cells_in_the_ending": 1, "outer_planes_before_relaxing": "Cr, C at 1.1 Å, Cr at 2.1 Å", "on_the_relaxed_bare_face": "each element's outermost atom lies at a depth of 0.0 Å for Cr, 1.0 Å for C and 4.2 Å for Al", "note": "The lattice lengths are the unstrained crystal's, and the bare levels the strained film's.", "bare_work_function_eV": 4.71}, "fit": "15 cells of Cr₂AlC(0001) on 4 of GaSb(110), with [11-20] along [1-10], in 105.6 Å² and 208 atoms; the film is strained by +2.0% and −0.1% in the plane and −0.8% along its normal", "values": {"electron_barrier_eV": 0.38, "hole_barrier_eV": 0.24, "work_of_separation_J_per_m2": 2.8, "shortest_distance_across_A": 2.44, "interface_dipole_eV": 0.38}, "standard_errors": {}, "definitions": {"electron_barrier_eV": "The substrate's conduction edge less the Fermi level.", "hole_barrier_eV": "The Fermi level less the substrate's valence edge.", "work_of_separation_J_per_m2": "The energy to part the interface into two relaxed slabs, with the film still strained.", "shortest_distance_across_A": "The shortest distance between an atom of the substrate and one of the film.", "interface_dipole_eV": "How far joining raises the film's levels against the substrate's, from where a common vacuum level puts them."}, "search": ["the learned potential PET-MAD, with D3's dispersion, relaxed 32 placings of 2 pairs of endings, and has a work of separation of 2.57 J/m² for this one", "GaSb ends, before relaxing and in one cell of its face, in GaSb, GaSb at 2.2 Å", "Cr₂AlC ends, before relaxing and in one cell of its face, in Cr, C at 1.1 Å, Cr at 2.1 Å"], "other_endings": ["in the same DFT with Cr₂AlC ending in Al, Cr at 2.1 Å, which ranks 1.30 J/m² behind: electron barrier 0.16 eV, hole barrier 0.45 eV, dipole +0.41 eV and work of separation 1.44 J/m², with a bare work function of 4.52 eV for Cr₂AlC and Al–Ga nearest across (its joined cell's furthest atom, of Sb, moved 0.53 Å; less sure, for charge in r²SCAN's own bands)"], "bonding": "shortest distance across 2.44 Å (Cr–Ga, the film's atom first); contacts within 1.17 times their covalent radii and 0.7 Å of both atoms' shortest: Cr–Ga 10.4 per nm² at 2.44–3.03 Å, Cr–Sb 11.4 per nm² at 2.50–2.74 Å", "structure": {"cell_A": [[-8.64, 0.0, 0.0], [-4.32, -12.219, 0.0], [0.0, 0.0, 48.0]], "symbols": "Ga Sb Ga Sb Ga Sb Ga Sb Ga Sb Ga Sb Ga Sb Ga Sb Ga Sb Ga Sb Ga Sb Ga Sb Ga Sb Ga Sb Ga Sb Ga Sb Ga Sb Ga Sb Ga Sb Ga Sb Ga Sb Ga Sb Ga Sb Ga Sb Ga Sb Ga Sb Ga Sb Ga Sb Ga Sb Ga Sb Ga Sb Ga Sb Ga Sb Ga Sb Ga Sb Ga Sb Ga Sb Ga Sb Ga Sb Ga Sb Ga Sb Ga Sb Ga Sb Ga Sb Al Cr C Cr Al Cr C Cr Al Cr C Cr Al Cr C Cr Al Cr C Cr Al Cr C Cr Al Cr C Cr Al Cr C Cr Al Cr C Cr Al Cr C Cr Al Cr C Cr Al Cr C Cr Al Cr C Cr Al Cr C Cr Al Cr C Cr Al Cr C Cr Al Cr C Cr Al Cr C Cr Al Cr C Cr Al Cr C Cr Al Cr C Cr Al Cr C Cr Al Cr C Cr Al Cr C Cr Al Cr C Cr Al Cr C Cr Al Cr C Cr Al Cr C Cr Al Cr C Cr Al Cr C Cr", "substrate_atoms": 88, "positions_from_the_learned_potential_A": [[-4.33, -5.65, 7.42], [-6.49, -4.37, 6.65], [-6.48, -3.08, 8.98], [-4.32, -1.54, 9.11], [-8.64, -6.1, 11.25], [-6.48, -4.56, 11.22], [-6.48, -3.05, 13.4], [-8.64, -1.53, 13.4], [-8.64, -6.11, 15.56], [-6.48, -4.58, 15.56], [-6.48, -3.05, 17.72], [-8.64, -1.53, 17.72], [-8.64, -6.11, 19.88], [-6.48, -4.58, 19.88], [-6.48, -3.05, 22.04], [-8.64, -1.53, 22.04], [-8.68, -6.02, 24.12], [-6.49, -4.59, 24.17], [-6.48, -3.1, 26.32], [-8.63, -1.55, 26.46], [-8.57, -7.07, 28.75], [-6.47, -4.28, 28.68], [-8.65, -5.65, 7.42], [-2.17, -4.37, 6.65], [-2.16, -3.08, 8.98], [-8.64, -1.54, 9.11], [-4.32, -6.1, 11.25], [-2.16, -4.56, 11.22], [-2.16, -3.05, 13.4], [-4.32, -1.53, 13.4], [-4.32, -6.11, 15.56], [-2.16, -4.58, 15.56], [-2.16, -3.05, 17.72], [-4.32, -1.53, 17.72], [-4.32, -6.11, 19.88], [-2.16, -4.58, 19.88], [-2.16, -3.05, 22.04], [-4.32, -1.53, 22.04], [-4.29, -6.02, 24.12], [-2.17, -4.49, 24.24], [-2.16, -3.11, 26.54], [-4.34, -1.55, 26.46], [-4.43, -7.03, 28.75], [-2.16, -4.92, 28.65], [-4.33, -11.76, 7.42], [-6.49, -10.48, 6.65], [-6.48, -9.19, 8.98], [-4.32, -7.65, 9.11], [-8.64, -12.2, 11.25], [-6.48, -10.67, 11.22], [-6.48, -9.16, 13.4], [-8.64, -7.64, 13.4], [-4.32, 0.0, 15.56], [-6.48, -10.69, 15.56], [-6.48, -9.16, 17.72], [-8.64, -7.64, 17.72], [-4.32, 0.0, 19.88], [-6.48, -10.69, 19.88], [-6.48, -9.16, 22.04], [-8.64, -7.64, 22.04], [-4.33, -0.05, 24.24], [-6.48, -10.77, 24.18], [-6.49, -9.09, 26.16], [-8.64, -7.6, 26.2], [-5.04, -0.57, 28.82], [-6.48, -9.56, 28.75], [-8.65, -11.76, 7.42], [-10.81, -10.48, 6.65], [-10.8, -9.19, 8.98], [-8.64, -7.65, 9.11], [-4.32, -12.2, 11.25], [-10.8, -10.67, 11.22], [-10.8, -9.16, 13.4], [-4.32, -7.64, 13.4], [0.0, 0.0, 15.56], [-10.8, -10.69, 15.56], [-10.8, -9.16, 17.72], [-4.32, -7.64, 17.72], [0.0, 0.0, 19.88], [-10.8, -10.69, 19.88], [-10.8, -9.16, 22.04], [-4.32, -7.64, 22.04], [-8.63, -0.05, 24.24], [-10.81, -10.74, 24.18], [-10.81, -9.09, 26.21], [-4.34, -7.6, 26.2], [-7.92, -0.58, 28.83], [-10.81, -10.23, 28.59], [-3.6, -7.62, 41.35], [-10.8, -8.43, 39.19], [-3.6, -9.24, 38.15], [-3.6, -7.61, 37.07], [-10.8, -8.41, 34.97], [-3.58, -7.6, 32.85], [-3.6, -9.23, 31.76], [-10.8, -8.48, 30.7], [-5.04, -5.18, 41.35], [-3.6, -5.99, 39.19], [-5.04, -6.8, 38.15], [-5.04, -5.16, 37.07], [-3.6, -5.98, 34.98], [-5.03, -5.17, 32.89], [-5.04, -6.78, 31.82], [-3.58, -5.94, 30.77], [-6.48, -2.73, 41.35], [-5.04, -3.54, 39.19], [-6.48, -4.35, 38.15], [-6.48, -2.72, 37.07], [-5.04, -3.53, 34.99], [-6.48, -2.72, 32.92], [-6.48, -4.36, 31.86], [-5.08, -3.53, 30.8], [-7.92, -0.29, 41.35], [-6.48, -1.1, 39.19], [-7.92, -1.91, 38.15], [-7.92, -0.27, 37.07], [-6.48, -1.08, 34.99], [-7.91, -0.26, 32.92], [-7.93, -1.91, 31.87], [-6.48, -1.12, 30.8], [-5.04, -10.06, 41.35], [-12.24, -10.87, 39.19], [-5.04, -11.68, 38.15], [-5.04, -10.05, 37.07], [-12.23, -10.84, 34.98], [-5.0, -10.04, 32.89], [-5.03, -11.69, 31.84], [-12.24, -10.9, 30.74], [-9.36, -7.62, 41.35], [-7.92, -8.43, 39.19], [-9.36, -9.24, 38.15], [-9.36, -7.61, 37.07], [-7.93, -8.4, 34.98], [-9.37, -7.6, 32.85], [-9.36, -9.23, 31.76], [-7.87, -8.41, 30.76], [-2.16, -5.18, 41.35], [-9.36, -5.99, 39.19], [-10.8, -6.8, 38.15], [-2.16, -5.16, 37.07], [-9.36, -5.98, 34.98], [-2.16, -5.17, 32.9], [-10.8, -6.8, 31.76], [-9.38, -5.94, 30.77], [-3.6, -2.73, 41.35], [-2.16, -3.54, 39.19], [-3.6, -4.35, 38.15], [-3.6, -2.72, 37.07], [-2.16, -3.53, 35.0], [-3.59, -2.71, 32.92], [-3.61, -4.33, 31.84], [-2.16, -3.55, 30.84], [-5.04, -0.29, 41.35], [-3.6, -1.1, 39.19], [-5.04, -1.91, 38.15], [-5.04, -0.27, 37.07], [-3.6, -1.07, 35.0], [-5.05, -0.26, 32.92], [-5.04, -1.91, 31.87], [-3.63, -1.09, 30.84], [-10.8, -10.06, 41.35], [-9.36, -10.87, 39.19], [-10.8, -11.68, 38.15], [-10.8, -10.05, 37.07], [-9.37, -10.84, 34.98], [-10.8, -10.03, 32.85], [-10.8, -11.68, 31.8], [-9.36, -10.9, 30.74], [-6.48, -7.62, 41.35], [-5.04, -8.43, 39.19], [-6.48, -9.24, 38.15], [-6.48, -7.61, 37.07], [-5.03, -8.4, 34.98], [-6.48, -7.58, 32.89], [-6.48, -9.24, 31.9], [-5.09, -8.41, 30.76], [-7.92, -5.18, 41.35], [-6.48, -5.99, 39.19], [-7.92, -6.8, 38.15], [-7.92, -5.16, 37.07], [-6.48, -5.97, 34.99], [-7.93, -5.17, 32.89], [-7.92, -6.78, 31.82], [-6.48, -5.97, 30.72], [-9.36, -2.73, 41.35], [-7.92, -3.54, 39.19], [-9.36, -4.35, 38.15], [-9.36, -2.72, 37.07], [-7.92, -3.53, 34.99], [-9.37, -2.71, 32.92], [-9.35, -4.33, 31.84], [-7.88, -3.53, 30.79], [-2.16, -0.29, 41.35], [-0.72, -1.1, 39.19], [-2.16, -1.91, 38.15], [-2.16, -0.27, 37.07], [-0.72, -1.07, 35.0], [-2.16, -0.28, 32.91], [-2.16, -1.89, 31.84], [-0.69, -1.09, 30.84], [-7.92, -10.06, 41.35], [-6.48, -10.87, 39.19], [-7.92, -11.68, 38.15], [-7.92, -10.05, 37.07], [-6.48, -10.84, 34.99], [-7.95, -10.04, 32.89], [-7.93, -11.69, 31.85], [-6.48, -10.87, 30.86]], "relaxed_positions_A": [[-4.33, -5.65, 7.42], [-6.49, -4.37, 6.65], [-6.48, -3.08, 8.98], [-4.32, -1.54, 9.11], [-8.64, -6.1, 11.25], [-6.48, -4.56, 11.22], [-6.48, -3.05, 13.4], [-8.64, -1.53, 13.4], [-8.64, -6.11, 15.56], [-6.48, -4.58, 15.56], [-6.48, -3.05, 17.72], [-8.64, -1.53, 17.72], [-8.64, -6.11, 19.88], [-6.48, -4.58, 19.88], [-6.48, -3.05, 22.04], [-8.64, -1.53, 22.04], [-8.69, -6.0, 24.12], [-6.48, -4.58, 24.17], [-6.48, -3.07, 26.32], [-8.62, -1.53, 26.51], [-8.58, -7.08, 28.76], [-6.47, -4.3, 28.7], [-8.65, -5.65, 7.42], [-2.17, -4.37, 6.65], [-2.16, -3.08, 8.98], [-8.64, -1.54, 9.11], [-4.32, -6.1, 11.25], [-2.16, -4.56, 11.22], [-2.16, -3.05, 13.4], [-4.32, -1.53, 13.4], [-4.32, -6.11, 15.56], [-2.16, -4.58, 15.56], [-2.16, -3.05, 17.72], [-4.32, -1.53, 17.72], [-4.32, -6.11, 19.88], [-2.16, -4.58, 19.88], [-2.16, -3.05, 22.04], [-4.32, -1.53, 22.04], [-4.28, -6.0, 24.12], [-2.16, -4.46, 24.25], [-2.16, -3.11, 26.59], [-4.33, -1.53, 26.51], [-4.46, -7.03, 28.76], [-2.16, -4.89, 28.7], [-4.33, -11.76, 7.42], [-6.49, -10.48, 6.65], [-6.48, -9.19, 8.98], [-4.32, -7.65, 9.11], [-8.64, -12.2, 11.25], [-6.48, -10.67, 11.22], [-6.48, -9.16, 13.4], [-8.64, -7.64, 13.4], [-4.32, 0.0, 15.56], [-6.48, -10.69, 15.56], [-6.48, -9.16, 17.72], [-8.64, -7.64, 17.72], [-4.32, 0.0, 19.88], [-6.48, -10.69, 19.88], [-6.48, -9.16, 22.04], [-8.64, -7.64, 22.04], [-4.32, -0.08, 24.26], [-6.48, -10.78, 24.17], [-6.48, -9.06, 26.12], [-8.65, -7.59, 26.2], [-5.09, -0.47, 28.84], [-6.48, -9.52, 28.74], [-8.65, -11.76, 7.42], [-10.81, -10.48, 6.65], [-10.8, -9.19, 8.98], [-8.64, -7.65, 9.11], [-4.32, -12.2, 11.25], [-10.8, -10.67, 11.22], [-10.8, -9.16, 13.4], [-4.32, -7.64, 13.4], [0.0, 0.0, 15.56], [-10.8, -10.69, 15.56], [-10.8, -9.16, 17.72], [-4.32, -7.64, 17.72], [0.0, 0.0, 19.88], [-10.8, -10.69, 19.88], [-10.8, -9.16, 22.04], [-4.32, -7.64, 22.04], [-8.64, -0.08, 24.26], [-10.8, -10.77, 24.17], [-10.81, -9.11, 26.19], [-4.32, -7.58, 26.2], [-7.87, -0.47, 28.84], [-10.8, -10.09, 28.65], [-3.6, -7.63, 41.31], [-10.8, -8.44, 39.15], [-3.6, -9.25, 38.1], [-3.6, -7.62, 37.03], [-10.8, -8.41, 34.95], [-3.58, -7.62, 32.85], [-3.6, -9.25, 31.77], [-10.8, -8.5, 30.75], [-5.04, -5.19, 41.31], [-3.6, -6.0, 39.15], [-5.04, -6.81, 38.1], [-5.04, -5.17, 37.03], [-3.6, -5.98, 34.96], [-5.03, -5.19, 32.88], [-5.04, -6.8, 31.8], [-3.58, -5.96, 30.77], [-6.48, -2.74, 41.31], [-5.04, -3.55, 39.15], [-6.48, -4.36, 38.1], [-6.48, -2.73, 37.03], [-5.04, -3.53, 34.96], [-6.48, -2.73, 32.9], [-6.48, -4.37, 31.86], [-5.07, -3.56, 30.81], [-7.92, -0.3, 41.31], [-6.48, -1.11, 39.15], [-7.92, -1.92, 38.1], [-7.92, -0.28, 37.03], [-6.48, -1.08, 34.97], [-7.92, -0.28, 32.9], [-7.92, -1.92, 31.83], [-6.48, -1.11, 30.82], [-5.04, -10.08, 41.31], [-12.24, -10.88, 39.15], [-5.04, -11.7, 38.1], [-5.04, -10.06, 37.03], [-12.24, -10.86, 34.96], [-5.01, -10.07, 32.87], [-5.02, -11.7, 31.81], [-12.21, -10.91, 30.77], [-9.36, -7.63, 41.31], [-7.92, -8.44, 39.15], [-9.36, -9.25, 38.1], [-9.36, -7.62, 37.03], [-7.93, -8.41, 34.95], [-9.37, -7.62, 32.85], [-9.36, -9.25, 31.78], [-7.88, -8.43, 30.77], [-2.16, -5.19, 41.31], [-9.36, -6.0, 39.15], [-10.8, -6.81, 38.1], [-2.16, -5.17, 37.03], [-9.36, -5.98, 34.96], [-2.15, -5.19, 32.9], [-10.8, -6.82, 31.76], [-9.38, -5.96, 30.77], [-3.6, -2.74, 41.31], [-2.16, -3.55, 39.15], [-3.6, -4.36, 38.1], [-3.6, -2.73, 37.03], [-2.16, -3.53, 34.96], [-3.59, -2.72, 32.9], [-3.61, -4.36, 31.84], [-2.16, -3.57, 30.87], [-5.04, -0.3, 41.31], [-3.6, -1.11, 39.15], [-5.04, -1.92, 38.1], [-5.04, -0.28, 37.03], [-3.6, -1.08, 34.97], [-5.03, -0.28, 32.9], [-5.04, -1.92, 31.83], [-3.62, -1.11, 30.82], [-10.8, -10.08, 41.31], [-9.36, -10.88, 39.15], [-10.8, -11.7, 38.1], [-10.8, -10.06, 37.03], [-9.36, -10.86, 34.96], [-10.8, -10.06, 32.88], [-10.8, -11.7, 31.83], [-9.38, -10.91, 30.77], [-6.48, -7.63, 41.31], [-5.04, -8.44, 39.15], [-6.48, -9.25, 38.1], [-6.48, -7.62, 37.03], [-5.03, -8.41, 34.95], [-6.48, -7.62, 32.87], [-6.48, -9.25, 31.87], [-5.08, -8.43, 30.77], [-7.92, -5.19, 41.31], [-6.48, -6.0, 39.15], [-7.92, -6.81, 38.1], [-7.92, -5.17, 37.03], [-6.48, -5.97, 34.96], [-7.93, -5.19, 32.88], [-7.92, -6.8, 31.8], [-6.47, -5.97, 30.76], [-9.36, -2.74, 41.31], [-7.92, -3.55, 39.15], [-9.36, -4.36, 38.1], [-9.36, -2.73, 37.03], [-7.92, -3.53, 34.96], [-9.36, -2.72, 32.9], [-9.35, -4.36, 31.84], [-7.88, -3.56, 30.81], [-2.16, -0.3, 41.31], [-0.72, -1.11, 39.15], [-2.16, -1.92, 38.1], [-2.16, -0.28, 37.03], [-0.72, -1.08, 34.97], [-2.16, -0.3, 32.88], [-2.16, -1.92, 31.82], [-0.7, -1.1, 30.82], [-7.92, -10.08, 41.31], [-6.48, -10.88, 39.15], [-7.92, -11.7, 38.1], [-7.92, -10.06, 37.03], [-6.48, -10.86, 34.96], [-7.94, -10.07, 32.87], [-7.93, -11.7, 31.8], [-6.48, -10.87, 30.85]], "largest_force_eV_per_A": 0.066}, "run_times": ["structure search with the learned potential PET-MAD and D3 (208 atoms): 539 s on 16 vCPUs (AMD EPYC).", "r²SCAN+rVV10 potentials and edges of a bulk crystal in our DFT code (2 atoms): 4 s on 16 vCPUs (AMD EPYC).", "HSE06 band edges of a bulk crystal in our DFT code (2 atoms): 8 s on 16 vCPUs (AMD EPYC).", "r²SCAN+rVV10 relaxation of a slab in our DFT code, 5 runs (88 to 208 atoms): 68 to 1,809 s each on 16 vCPUs (AMD EPYC).", "r²SCAN+rVV10 single point of a slab in our DFT code, 2 runs (208 atoms): 354 to 402 s each on 60 vCPUs (AMD EPYC).", "r²SCAN+rVV10 single point of a slab in our DFT code, 3 runs (88 to 120 atoms): 160 to 199 s each on 16 vCPUs (AMD EPYC, Intel Xeon)."]}